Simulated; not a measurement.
{"series": "Thermal ALD from Ru(EtCp)(dmpd) and HCOOH", "what_changes": "the film or its face", "about": "These values are gathered from the members' own records, and the series may have further members that aren't given here. A pair of members is compared in the methods that have both. The methods disagree on it if two put it in opposite orders, each by more than any stated margin, and it's otherwise too close to tell if one is within that margin. Signs are counted likewise. A percentage is null where the mean size is within the margin. Agreement between methods doesn't show that they're right.", "quantities": [{"quantity": "the lowest temperature at which the film grows, limited or not, in K", "methods_and_checks": ["Our own mean-field simulations of thermal ALD on one face of the film, every 25 °C from 50 to 650 °C, with rate constants from plane-wave DFT: rev-vdW-DF2's structures and vibrations, and each functional's single points. Doses are 10 Pa of the precursor for 2 s and 100 Pa of each co-reactant for 10 s. optB88-vdW is close kin to rev-vdW-DF2, and RPBE has no dispersion, which can give a molecule a false barrier to landing. The model has only the film's own surface and buries free carbon only where a quantity says so, so it can miss the decomposition that ends a real window. It assumes that by-products never return, so that an uphill cycle can run, that a dose of Si or B limits itself, and that just one layer of a compound film can react in a cycle, and mixes freely. It also assumes that H and a co-reactant's own species don't crowd the precursor's, though in DFT's layers they do. Many windows rest on that, so a note gives rev-vdW-DF2's value with shared crowding where it differs. Each cycle has its own list of steps, whose choice can change a carbon-bearing precursor's growth hundreds of times, and decide whether there is any. A full layer can jam, since a step's products need their whole size in it, which can give a false lack of growth. Growth can be very sensitive to those sizes: making one residue 7% smaller cut one cycle's a hundredfold, and giving fragments that differ only in H their own sizes, in place of one, moved some onsets by over 200 K, in several functionals alike. Growth counts as the film's where it's near its composition, the precursor doesn't go on depositing with its residues, and no one foreign solid stays favoured, with over one atom a nm² of its foreign elements on the face, through all the doses (in unlimited growth, the precursor's) of the last cycle, or of most of the last ones where they swing. One usually is after some dose, so a real film may be impure. Growth doesn't count as self-limited where a longer dose of the precursor, or of a co-reactant with Al or Zn, was found to raise the deposit steeply, to several layers. All four functionals put every checked deposition from a halide, a carbonyl or RuO4 too far uphill, by about half of its enthalpy's mean size, so a lack of growth, or etching, may be false even where they agree. This model missed our pass mark against published processes (70% of each outcome right, and temperatures within 50 K, better than guessing their median and 75% in order). So did an earlier version, whose cases guided its changes. It ran at its own doses, on flat faces, and is fitted to no case, but wasn't built blind to any. Growth counted, self-limited or not, at any temperature that the paper tried, unless one foreign solid stayed favoured. The figures are rev-vdW-DF2's. Its new cases are too few for a pass. Of 6 processes that grew the metal, it grew it in 3, but all of those are just old cases with one more dose. In 6 that grew an oxide or a nitride, it grew no metal, but nothing else either. For 7 precursors, its temperatures of decomposition were a mean 219 K from the published ones (42% of the absolute temperature; +162 K with its sign), or 120 K (23%; +40 K) if their carbon can become graphite, against 85 K for guessing their median. Many of the published ones are only upper bounds, and one is disputed. On the old cases, which are no test of the changes, it grew the metal in 19 of the 24 that did (RPBE in 4, and rev-vdW-DF2 in 2 if every adsorbate crowds every other), and wrongly in 3 of the 11 that didn't. It was off by 78 K (16%; +58 K) in 18 lowest reported temperatures of growth, against 47 K for guessing, and by 267 K (50%; +255 K) in 8 of decomposition, or 126 K (24%; +37 K) with graphite, against 86 K. Temperatures outside 50 to 650 °C count as those ends, and without graphite 9 of the 15 precursors didn't decompose below 650 °C. Most of the processes that grew the metal burn the ligands of Ru, Rh or Ir, and none confirms the model's growth from a chloride, or of a silicide or an aluminide. The model also missed our pass mark on published processes for Co, Cu, Ni, Pt, W and four nitrides, with no silicide or aluminide among them. They were listed beforehand, but the model was then changed after runs on closely related cycles, and a few weren't calculated. In rev-vdW-DF2 it grew the metal in 13 of 15 that did (7 if every adsorbate crowds every other, and 4 in RPBE), though two of those were only a Cu precursor's own decomposition. The count stayed at 13 until more of nitrogen's steps were added, which made it 14, but that came after these results had been seen, so the gain is no test. It grew the metal in just 2 of 12 more that had been set aside as poorer tests. It grew a conducting nitride in 2 of 10 that did, and only from 450 °C. Of 28 that gave an oxide, another nitride or nothing, it wrongly grew the conductor in 11 (4 with that crowding), and nothing in 14. With O₂ or O₃ as the only co-reactant, all 12 processes of Co, Cu, Ni and W really gave oxides, but it gave the metal in 7. It was off by a mean 122 K (23% of the absolute temperature; +89 K with its sign) in 11 lowest reported temperatures of growth, most of all on the nitrides, against 79 K for guessing their median. In 11 temperatures of decomposition, many only bounds and none on Cu or Ni, it was off by 264 K (51%; +264 K), or 135 K (26%; +84 K) with graphite, against 66 K. Those figures count as 650 °C the 2 that didn't grow below that, and the 7 that didn't decompose (1 with graphite)."], "members": [{"member": "Ru(0001)", "note": "None up to 923 K in RPBE. With shared crowding, none. The cycles already deposit from 623 K in rev-vdW-DF2 (solid C), 648 K in r²SCAN+rVV10 (solid C) and 623 K in optB88-vdW (solid C), and only the favouring of that solid keeps this from counting. How much of it would form wasn't calculated. At 400 °C rev-vdW-DF2 favours solid C after Ru(EtCp)(dmpd), by 0.79 eV an atom. The model keeps such atoms on top, for another dose to remove, so a real film may be less pure, or that solid. The precursor's carbon has no sink in the model's main runs, so any that stays shuts the face, and limits the growth by assumption. A lack of deposition by the precursor alone, or a window's upper end, is therefore no sign that it's stable. In the other limit, if its carbon can also become graphite with no barrier, which may be too easy, the precursor alone first goes on depositing at 250 °C in rev-vdW-DF2. Only bare C atoms and chains become graphite, so any other fragments can jam the face, and delay that by over 100 K. At 325 °C in rev-vdW-DF2; 325 °C in r²SCAN+rVV10 the cycles don't settle, but swing, and their mean is given. Such swings need the model's uniform layer, and may not be real.", "rev-vdW-DF2": 673.0, "r²SCAN+rVV10": 698.0, "optB88-vdW": 673.0}, {"member": "Ru(10-11)", "note": "None up to 923 K in RPBE. With shared crowding, none. The cycles already deposit from 573 K in rev-vdW-DF2 (solid C), 623 K in r²SCAN+rVV10 (solid C) and 548 K in optB88-vdW (solid C), and only the favouring of that solid keeps this from counting. How much of it would form wasn't calculated. At 375 °C rev-vdW-DF2 favours solid C after Ru(EtCp)(dmpd), by 0.45 eV an atom. The model keeps such atoms on top, for another dose to remove, so a real film may be less pure, or that solid. The precursor's carbon has no sink in the model's main runs, so any that stays shuts the face, and limits the growth by assumption. A lack of deposition by the precursor alone, or a window's upper end, is therefore no sign that it's stable. In the other limit, if its carbon can also become graphite with no barrier, which may be too easy, the precursor alone first goes on depositing at 300 °C in rev-vdW-DF2. Only bare C atoms and chains become graphite, so any other fragments can jam the face, and delay that by over 100 K.", "rev-vdW-DF2": 598.0, "r²SCAN+rVV10": 673.0, "optB88-vdW": 598.0}, {"member": "Ru(10-15)", "note": "With shared crowding, 923 K. At 375 °C rev-vdW-DF2 favours solid C after Ru(EtCp)(dmpd), by 0.49 eV an atom. The model keeps such atoms on top, for another dose to remove, so a real film may be less pure, or that solid. In the model all sites are alike, and each fragment and top has the best place that was found, so on this face every site can act as the step's edge, and the terraces have no paths of their own. As the precursor lands, a ligand already lets go of much of its hold on the metal, so its binding includes that, and its first barriers aren't those of the whole molecule. Whether a search finds such a form is partly chance, and can make similar precursors' binding differ by over 2 eV. The precursor's carbon has no sink in the model's main runs, so any that stays shuts the face, and limits the growth by assumption. A lack of deposition by the precursor alone, or a window's upper end, is therefore no sign that it's stable. In the other limit, if its carbon can also become graphite with no barrier, which may be too easy, the precursor alone first goes on depositing at 275 °C in rev-vdW-DF2. Only bare C atoms and chains become graphite, so any other fragments can jam the face, and delay that by over 100 K. At 350 °C in RPBE, where no growth is given, Ru starts to deposit within 200 more cycles, though perhaps not as the pure film. A functional was run so long at one temperature at most, so growth may start late at others too.", "rev-vdW-DF2": 623.0, "r²SCAN+rVV10": 648.0, "optB88-vdW": 648.0, "RPBE": 648.0}], "agreement": {"margin": 25.0, "all methods but RPBE": {"on_each_member's_sign": {"agree": 3, "disagree": 0}, "on_each_pair's_order": {"agree": 0, "disagree": 0, "too_close_to_tell": 3}}, "all methods": {"on_each_member's_sign": {"agree": 3, "disagree": 0}, "on_each_pair's_order": {"agree": 0, "disagree": 0, "too_close_to_tell": 3}}, "r²SCAN+rVV10 against rev-vdW-DF2": {"on_each_member's_sign": {"agree": 3, "disagree": 0}, "on_each_pair's_order": {"agree": 1, "disagree": 0, "too_close_to_tell": 2}, "mean_difference": 41.7, "mean_absolute_difference_as_percent_of_the_mean_size": 6.6, "mean_absolute_difference_in_changes_between_members_as_percent_of_their_mean_size": 66.7}, "optB88-vdW against rev-vdW-DF2": {"on_each_member's_sign": {"agree": 3, "disagree": 0}, "on_each_pair's_order": {"agree": 1, "disagree": 0, "too_close_to_tell": 2}, "mean_difference": 8.33, "mean_absolute_difference_as_percent_of_the_mean_size": 1.3, "mean_absolute_difference_in_changes_between_members_as_percent_of_their_mean_size": 33.3}}}, {"quantity": "the lowest temperature at which one dose of the precursor by itself leaves a C atom a nm² in broken ligands, in K", "methods_and_checks": ["Our own mean-field simulations of thermal ALD on one face of the film, every 25 °C from 50 to 650 °C, with rate constants from plane-wave DFT: rev-vdW-DF2's structures and vibrations, and each functional's single points. Doses are 10 Pa of the precursor for 2 s and 100 Pa of each co-reactant for 10 s. optB88-vdW is close kin to rev-vdW-DF2, and RPBE has no dispersion, which can give a molecule a false barrier to landing. The model has only the film's own surface and buries free carbon only where a quantity says so, so it can miss the decomposition that ends a real window. It assumes that by-products never return, so that an uphill cycle can run, that a dose of Si or B limits itself, and that just one layer of a compound film can react in a cycle, and mixes freely. It also assumes that H and a co-reactant's own species don't crowd the precursor's, though in DFT's layers they do. Many windows rest on that, so a note gives rev-vdW-DF2's value with shared crowding where it differs. Each cycle has its own list of steps, whose choice can change a carbon-bearing precursor's growth hundreds of times, and decide whether there is any. A full layer can jam, since a step's products need their whole size in it, which can give a false lack of growth. Growth can be very sensitive to those sizes: making one residue 7% smaller cut one cycle's a hundredfold, and giving fragments that differ only in H their own sizes, in place of one, moved some onsets by over 200 K, in several functionals alike. Growth counts as the film's where it's near its composition, the precursor doesn't go on depositing with its residues, and no one foreign solid stays favoured, with over one atom a nm² of its foreign elements on the face, through all the doses (in unlimited growth, the precursor's) of the last cycle, or of most of the last ones where they swing. One usually is after some dose, so a real film may be impure. Growth doesn't count as self-limited where a longer dose of the precursor, or of a co-reactant with Al or Zn, was found to raise the deposit steeply, to several layers. All four functionals put every checked deposition from a halide, a carbonyl or RuO4 too far uphill, by about half of its enthalpy's mean size, so a lack of growth, or etching, may be false even where they agree. This model missed our pass mark against published processes (70% of each outcome right, and temperatures within 50 K, better than guessing their median and 75% in order). So did an earlier version, whose cases guided its changes. It ran at its own doses, on flat faces, and is fitted to no case, but wasn't built blind to any. Growth counted, self-limited or not, at any temperature that the paper tried, unless one foreign solid stayed favoured. The figures are rev-vdW-DF2's. Its new cases are too few for a pass. Of 6 processes that grew the metal, it grew it in 3, but all of those are just old cases with one more dose. In 6 that grew an oxide or a nitride, it grew no metal, but nothing else either. For 7 precursors, its temperatures of decomposition were a mean 219 K from the published ones (42% of the absolute temperature; +162 K with its sign), or 120 K (23%; +40 K) if their carbon can become graphite, against 85 K for guessing their median. Many of the published ones are only upper bounds, and one is disputed. On the old cases, which are no test of the changes, it grew the metal in 19 of the 24 that did (RPBE in 4, and rev-vdW-DF2 in 2 if every adsorbate crowds every other), and wrongly in 3 of the 11 that didn't. It was off by 78 K (16%; +58 K) in 18 lowest reported temperatures of growth, against 47 K for guessing, and by 267 K (50%; +255 K) in 8 of decomposition, or 126 K (24%; +37 K) with graphite, against 86 K. Temperatures outside 50 to 650 °C count as those ends, and without graphite 9 of the 15 precursors didn't decompose below 650 °C. Most of the processes that grew the metal burn the ligands of Ru, Rh or Ir, and none confirms the model's growth from a chloride, or of a silicide or an aluminide. The model also missed our pass mark on published processes for Co, Cu, Ni, Pt, W and four nitrides, with no silicide or aluminide among them. They were listed beforehand, but the model was then changed after runs on closely related cycles, and a few weren't calculated. In rev-vdW-DF2 it grew the metal in 13 of 15 that did (7 if every adsorbate crowds every other, and 4 in RPBE), though two of those were only a Cu precursor's own decomposition. The count stayed at 13 until more of nitrogen's steps were added, which made it 14, but that came after these results had been seen, so the gain is no test. It grew the metal in just 2 of 12 more that had been set aside as poorer tests. It grew a conducting nitride in 2 of 10 that did, and only from 450 °C. Of 28 that gave an oxide, another nitride or nothing, it wrongly grew the conductor in 11 (4 with that crowding), and nothing in 14. With O₂ or O₃ as the only co-reactant, all 12 processes of Co, Cu, Ni and W really gave oxides, but it gave the metal in 7. It was off by a mean 122 K (23% of the absolute temperature; +89 K with its sign) in 11 lowest reported temperatures of growth, most of all on the nitrides, against 79 K for guessing their median. In 11 temperatures of decomposition, many only bounds and none on Cu or Ni, it was off by 264 K (51%; +264 K), or 135 K (26%; +84 K) with graphite, against 66 K. Those figures count as 650 °C the 2 that didn't grow below that, and the 7 that didn't decompose (1 with graphite)."], "members": [{"member": "Ru(0001)", "note": "None up to 923 K in RPBE. Perhaps lower in rev-vdW-DF2, r²SCAN+rVV10 and optB88-vdW. The precursor's carbon has no sink in the model's main runs, so any that stays shuts the face, and limits the growth by assumption. A lack of deposition by the precursor alone, or a window's upper end, is therefore no sign that it's stable. In the other limit, if its carbon can also become graphite with no barrier, which may be too easy, the precursor alone first goes on depositing at 250 °C in rev-vdW-DF2. Only bare C atoms and chains become graphite, so any other fragments can jam the face, and delay that by over 100 K.", "rev-vdW-DF2": 323.0, "r²SCAN+rVV10": 323.0, "optB88-vdW": 323.0}, {"member": "Ru(10-11)", "note": "None up to 923 K in RPBE. Perhaps lower in rev-vdW-DF2, r²SCAN+rVV10 and optB88-vdW. The precursor's carbon has no sink in the model's main runs, so any that stays shuts the face, and limits the growth by assumption. A lack of deposition by the precursor alone, or a window's upper end, is therefore no sign that it's stable. In the other limit, if its carbon can also become graphite with no barrier, which may be too easy, the precursor alone first goes on depositing at 300 °C in rev-vdW-DF2. Only bare C atoms and chains become graphite, so any other fragments can jam the face, and delay that by over 100 K.", "rev-vdW-DF2": 323.0, "r²SCAN+rVV10": 323.0, "optB88-vdW": 323.0}, {"member": "Ru(10-15)", "note": "Perhaps lower in rev-vdW-DF2, r²SCAN+rVV10, optB88-vdW and RPBE. In the model all sites are alike, and each fragment and top has the best place that was found, so on this face every site can act as the step's edge, and the terraces have no paths of their own. As the precursor lands, a ligand already lets go of much of its hold on the metal, so its binding includes that, and its first barriers aren't those of the whole molecule. Whether a search finds such a form is partly chance, and can make similar precursors' binding differ by over 2 eV. The precursor's carbon has no sink in the model's main runs, so any that stays shuts the face, and limits the growth by assumption. A lack of deposition by the precursor alone, or a window's upper end, is therefore no sign that it's stable. In the other limit, if its carbon can also become graphite with no barrier, which may be too easy, the precursor alone first goes on depositing at 275 °C in rev-vdW-DF2. Only bare C atoms and chains become graphite, so any other fragments can jam the face, and delay that by over 100 K.", "rev-vdW-DF2": 323.0, "r²SCAN+rVV10": 323.0, "optB88-vdW": 323.0, "RPBE": 323.0}], "agreement": {"margin": 25.0, "all methods but RPBE": {"on_each_member's_sign": {"agree": 3, "disagree": 0}, "on_each_pair's_order": {"agree": 0, "disagree": 0, "too_close_to_tell": 3}}, "all methods": {"on_each_member's_sign": {"agree": 3, "disagree": 0}, "on_each_pair's_order": {"agree": 0, "disagree": 0, "too_close_to_tell": 3}}, "r²SCAN+rVV10 against rev-vdW-DF2": {"on_each_member's_sign": {"agree": 3, "disagree": 0}, "on_each_pair's_order": {"agree": 0, "disagree": 0, "too_close_to_tell": 3}, "mean_difference": 0.0, "mean_absolute_difference_as_percent_of_the_mean_size": 0.0, "mean_absolute_difference_in_changes_between_members_as_percent_of_their_mean_size": null}, "optB88-vdW against rev-vdW-DF2": {"on_each_member's_sign": {"agree": 3, "disagree": 0}, "on_each_pair's_order": {"agree": 0, "disagree": 0, "too_close_to_tell": 3}, "mean_difference": 0.0, "mean_absolute_difference_as_percent_of_the_mean_size": 0.0, "mean_absolute_difference_in_changes_between_members_as_percent_of_their_mean_size": null}}}, {"quantity": "the lowest temperature at which the precursor by itself goes on depositing if its carbon can also become graphite with no barrier, in K", "methods_and_checks": ["Our own mean-field simulations of thermal ALD on one face of the film, every 25 °C from 50 to 650 °C, with rate constants from plane-wave DFT: rev-vdW-DF2's structures and vibrations, and each functional's single points. Doses are 10 Pa of the precursor for 2 s and 100 Pa of each co-reactant for 10 s. optB88-vdW is close kin to rev-vdW-DF2, and RPBE has no dispersion, which can give a molecule a false barrier to landing. The model has only the film's own surface and buries free carbon only where a quantity says so, so it can miss the decomposition that ends a real window. It assumes that by-products never return, so that an uphill cycle can run, that a dose of Si or B limits itself, and that just one layer of a compound film can react in a cycle, and mixes freely. It also assumes that H and a co-reactant's own species don't crowd the precursor's, though in DFT's layers they do. Many windows rest on that, so a note gives rev-vdW-DF2's value with shared crowding where it differs. Each cycle has its own list of steps, whose choice can change a carbon-bearing precursor's growth hundreds of times, and decide whether there is any. A full layer can jam, since a step's products need their whole size in it, which can give a false lack of growth. Growth can be very sensitive to those sizes: making one residue 7% smaller cut one cycle's a hundredfold, and giving fragments that differ only in H their own sizes, in place of one, moved some onsets by over 200 K, in several functionals alike. Growth counts as the film's where it's near its composition, the precursor doesn't go on depositing with its residues, and no one foreign solid stays favoured, with over one atom a nm² of its foreign elements on the face, through all the doses (in unlimited growth, the precursor's) of the last cycle, or of most of the last ones where they swing. One usually is after some dose, so a real film may be impure. Growth doesn't count as self-limited where a longer dose of the precursor, or of a co-reactant with Al or Zn, was found to raise the deposit steeply, to several layers. All four functionals put every checked deposition from a halide, a carbonyl or RuO4 too far uphill, by about half of its enthalpy's mean size, so a lack of growth, or etching, may be false even where they agree. This model missed our pass mark against published processes (70% of each outcome right, and temperatures within 50 K, better than guessing their median and 75% in order). So did an earlier version, whose cases guided its changes. It ran at its own doses, on flat faces, and is fitted to no case, but wasn't built blind to any. Growth counted, self-limited or not, at any temperature that the paper tried, unless one foreign solid stayed favoured. The figures are rev-vdW-DF2's. Its new cases are too few for a pass. Of 6 processes that grew the metal, it grew it in 3, but all of those are just old cases with one more dose. In 6 that grew an oxide or a nitride, it grew no metal, but nothing else either. For 7 precursors, its temperatures of decomposition were a mean 219 K from the published ones (42% of the absolute temperature; +162 K with its sign), or 120 K (23%; +40 K) if their carbon can become graphite, against 85 K for guessing their median. Many of the published ones are only upper bounds, and one is disputed. On the old cases, which are no test of the changes, it grew the metal in 19 of the 24 that did (RPBE in 4, and rev-vdW-DF2 in 2 if every adsorbate crowds every other), and wrongly in 3 of the 11 that didn't. It was off by 78 K (16%; +58 K) in 18 lowest reported temperatures of growth, against 47 K for guessing, and by 267 K (50%; +255 K) in 8 of decomposition, or 126 K (24%; +37 K) with graphite, against 86 K. Temperatures outside 50 to 650 °C count as those ends, and without graphite 9 of the 15 precursors didn't decompose below 650 °C. Most of the processes that grew the metal burn the ligands of Ru, Rh or Ir, and none confirms the model's growth from a chloride, or of a silicide or an aluminide. The model also missed our pass mark on published processes for Co, Cu, Ni, Pt, W and four nitrides, with no silicide or aluminide among them. They were listed beforehand, but the model was then changed after runs on closely related cycles, and a few weren't calculated. In rev-vdW-DF2 it grew the metal in 13 of 15 that did (7 if every adsorbate crowds every other, and 4 in RPBE), though two of those were only a Cu precursor's own decomposition. The count stayed at 13 until more of nitrogen's steps were added, which made it 14, but that came after these results had been seen, so the gain is no test. It grew the metal in just 2 of 12 more that had been set aside as poorer tests. It grew a conducting nitride in 2 of 10 that did, and only from 450 °C. Of 28 that gave an oxide, another nitride or nothing, it wrongly grew the conductor in 11 (4 with that crowding), and nothing in 14. With O₂ or O₃ as the only co-reactant, all 12 processes of Co, Cu, Ni and W really gave oxides, but it gave the metal in 7. It was off by a mean 122 K (23% of the absolute temperature; +89 K with its sign) in 11 lowest reported temperatures of growth, most of all on the nitrides, against 79 K for guessing their median. In 11 temperatures of decomposition, many only bounds and none on Cu or Ni, it was off by 264 K (51%; +264 K), or 135 K (26%; +84 K) with graphite, against 66 K. Those figures count as 650 °C the 2 that didn't grow below that, and the 7 that didn't decompose (1 with graphite)."], "members": [{"member": "Ru(0001)", "note": "No temperature can be given in RPBE. The precursor's carbon has no sink in the model's main runs, so any that stays shuts the face, and limits the growth by assumption. A lack of deposition by the precursor alone, or a window's upper end, is therefore no sign that it's stable. In the other limit, if its carbon can also become graphite with no barrier, which may be too easy, the precursor alone first goes on depositing at 250 °C in rev-vdW-DF2. Only bare C atoms and chains become graphite, so any other fragments can jam the face, and delay that by over 100 K.", "rev-vdW-DF2": 523.0, "r²SCAN+rVV10": 548.0, "optB88-vdW": 523.0}, {"member": "Ru(10-11)", "note": "No temperature can be given in RPBE. The precursor's carbon has no sink in the model's main runs, so any that stays shuts the face, and limits the growth by assumption. A lack of deposition by the precursor alone, or a window's upper end, is therefore no sign that it's stable. In the other limit, if its carbon can also become graphite with no barrier, which may be too easy, the precursor alone first goes on depositing at 300 °C in rev-vdW-DF2. Only bare C atoms and chains become graphite, so any other fragments can jam the face, and delay that by over 100 K.", "rev-vdW-DF2": 573.0, "r²SCAN+rVV10": 623.0, "optB88-vdW": 573.0}, {"member": "Ru(10-15)", "note": "In the model all sites are alike, and each fragment and top has the best place that was found, so on this face every site can act as the step's edge, and the terraces have no paths of their own. As the precursor lands, a ligand already lets go of much of its hold on the metal, so its binding includes that, and its first barriers aren't those of the whole molecule. Whether a search finds such a form is partly chance, and can make similar precursors' binding differ by over 2 eV. The precursor's carbon has no sink in the model's main runs, so any that stays shuts the face, and limits the growth by assumption. A lack of deposition by the precursor alone, or a window's upper end, is therefore no sign that it's stable. In the other limit, if its carbon can also become graphite with no barrier, which may be too easy, the precursor alone first goes on depositing at 275 °C in rev-vdW-DF2. Only bare C atoms and chains become graphite, so any other fragments can jam the face, and delay that by over 100 K.", "rev-vdW-DF2": 548.0, "r²SCAN+rVV10": 598.0, "optB88-vdW": 573.0, "RPBE": 548.0}], "agreement": {"margin": 25.0, "all methods but RPBE": {"on_each_member's_sign": {"agree": 3, "disagree": 0}, "on_each_pair's_order": {"agree": 1, "disagree": 0, "too_close_to_tell": 2}}, "all methods": {"on_each_member's_sign": {"agree": 3, "disagree": 0}, "on_each_pair's_order": {"agree": 1, "disagree": 0, "too_close_to_tell": 2}}, "r²SCAN+rVV10 against rev-vdW-DF2": {"on_each_member's_sign": {"agree": 3, "disagree": 0}, "on_each_pair's_order": {"agree": 1, "disagree": 0, "too_close_to_tell": 2}, "mean_difference": 41.7, "mean_absolute_difference_as_percent_of_the_mean_size": 7.6, "mean_absolute_difference_in_changes_between_members_as_percent_of_their_mean_size": 50.0}, "optB88-vdW against rev-vdW-DF2": {"on_each_member's_sign": {"agree": 3, "disagree": 0}, "on_each_pair's_order": {"agree": 1, "disagree": 0, "too_close_to_tell": 2}, "mean_difference": 8.33, "mean_absolute_difference_as_percent_of_the_mean_size": 1.5, "mean_absolute_difference_in_changes_between_members_as_percent_of_their_mean_size": 50.0}}}, {"quantity": "the width of the film's window of self-limited growth up to 400 °C, in K (25 for each temperature in it)", "methods_and_checks": ["Our own mean-field simulations of thermal ALD on one face of the film, every 25 °C from 50 to 650 °C, with rate constants from plane-wave DFT: rev-vdW-DF2's structures and vibrations, and each functional's single points. Doses are 10 Pa of the precursor for 2 s and 100 Pa of each co-reactant for 10 s. optB88-vdW is close kin to rev-vdW-DF2, and RPBE has no dispersion, which can give a molecule a false barrier to landing. The model has only the film's own surface and buries free carbon only where a quantity says so, so it can miss the decomposition that ends a real window. It assumes that by-products never return, so that an uphill cycle can run, that a dose of Si or B limits itself, and that just one layer of a compound film can react in a cycle, and mixes freely. It also assumes that H and a co-reactant's own species don't crowd the precursor's, though in DFT's layers they do. Many windows rest on that, so a note gives rev-vdW-DF2's value with shared crowding where it differs. Each cycle has its own list of steps, whose choice can change a carbon-bearing precursor's growth hundreds of times, and decide whether there is any. A full layer can jam, since a step's products need their whole size in it, which can give a false lack of growth. Growth can be very sensitive to those sizes: making one residue 7% smaller cut one cycle's a hundredfold, and giving fragments that differ only in H their own sizes, in place of one, moved some onsets by over 200 K, in several functionals alike. Growth counts as the film's where it's near its composition, the precursor doesn't go on depositing with its residues, and no one foreign solid stays favoured, with over one atom a nm² of its foreign elements on the face, through all the doses (in unlimited growth, the precursor's) of the last cycle, or of most of the last ones where they swing. One usually is after some dose, so a real film may be impure. Growth doesn't count as self-limited where a longer dose of the precursor, or of a co-reactant with Al or Zn, was found to raise the deposit steeply, to several layers. All four functionals put every checked deposition from a halide, a carbonyl or RuO4 too far uphill, by about half of its enthalpy's mean size, so a lack of growth, or etching, may be false even where they agree. This model missed our pass mark against published processes (70% of each outcome right, and temperatures within 50 K, better than guessing their median and 75% in order). So did an earlier version, whose cases guided its changes. It ran at its own doses, on flat faces, and is fitted to no case, but wasn't built blind to any. Growth counted, self-limited or not, at any temperature that the paper tried, unless one foreign solid stayed favoured. The figures are rev-vdW-DF2's. Its new cases are too few for a pass. Of 6 processes that grew the metal, it grew it in 3, but all of those are just old cases with one more dose. In 6 that grew an oxide or a nitride, it grew no metal, but nothing else either. For 7 precursors, its temperatures of decomposition were a mean 219 K from the published ones (42% of the absolute temperature; +162 K with its sign), or 120 K (23%; +40 K) if their carbon can become graphite, against 85 K for guessing their median. Many of the published ones are only upper bounds, and one is disputed. On the old cases, which are no test of the changes, it grew the metal in 19 of the 24 that did (RPBE in 4, and rev-vdW-DF2 in 2 if every adsorbate crowds every other), and wrongly in 3 of the 11 that didn't. It was off by 78 K (16%; +58 K) in 18 lowest reported temperatures of growth, against 47 K for guessing, and by 267 K (50%; +255 K) in 8 of decomposition, or 126 K (24%; +37 K) with graphite, against 86 K. Temperatures outside 50 to 650 °C count as those ends, and without graphite 9 of the 15 precursors didn't decompose below 650 °C. Most of the processes that grew the metal burn the ligands of Ru, Rh or Ir, and none confirms the model's growth from a chloride, or of a silicide or an aluminide. The model also missed our pass mark on published processes for Co, Cu, Ni, Pt, W and four nitrides, with no silicide or aluminide among them. They were listed beforehand, but the model was then changed after runs on closely related cycles, and a few weren't calculated. In rev-vdW-DF2 it grew the metal in 13 of 15 that did (7 if every adsorbate crowds every other, and 4 in RPBE), though two of those were only a Cu precursor's own decomposition. The count stayed at 13 until more of nitrogen's steps were added, which made it 14, but that came after these results had been seen, so the gain is no test. It grew the metal in just 2 of 12 more that had been set aside as poorer tests. It grew a conducting nitride in 2 of 10 that did, and only from 450 °C. Of 28 that gave an oxide, another nitride or nothing, it wrongly grew the conductor in 11 (4 with that crowding), and nothing in 14. With O₂ or O₃ as the only co-reactant, all 12 processes of Co, Cu, Ni and W really gave oxides, but it gave the metal in 7. It was off by a mean 122 K (23% of the absolute temperature; +89 K with its sign) in 11 lowest reported temperatures of growth, most of all on the nitrides, against 79 K for guessing their median. In 11 temperatures of decomposition, many only bounds and none on Cu or Ni, it was off by 264 K (51%; +264 K), or 135 K (26%; +84 K) with graphite, against 66 K. Those figures count as 650 °C the 2 that didn't grow below that, and the 7 that didn't decompose (1 with graphite)."], "members": [{"member": "Ru(0001)", "note": "With shared crowding, 0 K. The precursor's own deposition leaves 0 K of rev-vdW-DF2's window if its carbon can also become graphite with no barrier. At 400 °C rev-vdW-DF2 favours solid C after Ru(EtCp)(dmpd), by 0.79 eV an atom. The model keeps such atoms on top, for another dose to remove, so a real film may be less pure, or that solid. The precursor's carbon has no sink in the model's main runs, so any that stays shuts the face, and limits the growth by assumption. A lack of deposition by the precursor alone, or a window's upper end, is therefore no sign that it's stable. In the other limit, if its carbon can also become graphite with no barrier, which may be too easy, the precursor alone first goes on depositing at 250 °C in rev-vdW-DF2. Only bare C atoms and chains become graphite, so any other fragments can jam the face, and delay that by over 100 K. At 325 °C in rev-vdW-DF2; 325 °C in r²SCAN+rVV10 the cycles don't settle, but swing, and their mean is given. Such swings need the model's uniform layer, and may not be real.", "rev-vdW-DF2": 25.0, "r²SCAN+rVV10": 0.0, "optB88-vdW": 25.0, "RPBE": 0.0}, {"member": "Ru(10-11)", "note": "With shared crowding, 0 K. The precursor's own deposition leaves 0 K of rev-vdW-DF2's window if its carbon can also become graphite with no barrier. At 375 °C rev-vdW-DF2 favours solid C after Ru(EtCp)(dmpd), by 0.45 eV an atom. The model keeps such atoms on top, for another dose to remove, so a real film may be less pure, or that solid. The precursor's carbon has no sink in the model's main runs, so any that stays shuts the face, and limits the growth by assumption. A lack of deposition by the precursor alone, or a window's upper end, is therefore no sign that it's stable. In the other limit, if its carbon can also become graphite with no barrier, which may be too easy, the precursor alone first goes on depositing at 300 °C in rev-vdW-DF2. Only bare C atoms and chains become graphite, so any other fragments can jam the face, and delay that by over 100 K.", "rev-vdW-DF2": 100.0, "r²SCAN+rVV10": 25.0, "optB88-vdW": 100.0, "RPBE": 0.0}, {"member": "Ru(10-15)", "note": "With shared crowding, 0 K. The precursor's own deposition leaves 0 K of rev-vdW-DF2's window if its carbon can also become graphite with no barrier. At 375 °C rev-vdW-DF2 favours solid C after Ru(EtCp)(dmpd), by 0.49 eV an atom. The model keeps such atoms on top, for another dose to remove, so a real film may be less pure, or that solid. In the model all sites are alike, and each fragment and top has the best place that was found, so on this face every site can act as the step's edge, and the terraces have no paths of their own. As the precursor lands, a ligand already lets go of much of its hold on the metal, so its binding includes that, and its first barriers aren't those of the whole molecule. Whether a search finds such a form is partly chance, and can make similar precursors' binding differ by over 2 eV. The precursor's carbon has no sink in the model's main runs, so any that stays shuts the face, and limits the growth by assumption. A lack of deposition by the precursor alone, or a window's upper end, is therefore no sign that it's stable. In the other limit, if its carbon can also become graphite with no barrier, which may be too easy, the precursor alone first goes on depositing at 275 °C in rev-vdW-DF2. Only bare C atoms and chains become graphite, so any other fragments can jam the face, and delay that by over 100 K. At 350 °C in RPBE, where no growth is given, Ru starts to deposit within 200 more cycles, though perhaps not as the pure film. A functional was run so long at one temperature at most, so growth may start late at others too.", "rev-vdW-DF2": 75.0, "r²SCAN+rVV10": 50.0, "optB88-vdW": 50.0, "RPBE": 50.0}], "agreement": {"margin": 25.0, "all methods but RPBE": {"on_each_member's_sign": {"agree": 1, "disagree": 0, "too_close_to_tell": 2}, "on_each_pair's_order": {"agree": 0, "disagree": 0, "too_close_to_tell": 3}}, "all methods": {"on_each_member's_sign": {"agree": 1, "disagree": 0, "too_close_to_tell": 2}, "on_each_pair's_order": {"agree": 0, "disagree": 1, "too_close_to_tell": 2}}, "r²SCAN+rVV10 against rev-vdW-DF2": {"on_each_member's_sign": {"agree": 1, "disagree": 0, "too_close_to_tell": 2}, "on_each_pair's_order": {"agree": 1, "disagree": 0, "too_close_to_tell": 2}, "mean_difference": -41.7, "mean_absolute_difference_as_percent_of_the_mean_size": 62.5, "mean_absolute_difference_in_changes_between_members_as_percent_of_their_mean_size": 66.7}, "optB88-vdW against rev-vdW-DF2": {"on_each_member's_sign": {"agree": 2, "disagree": 0, "too_close_to_tell": 1}, "on_each_pair's_order": {"agree": 1, "disagree": 0, "too_close_to_tell": 2}, "mean_difference": -8.33, "mean_absolute_difference_as_percent_of_the_mean_size": 12.5, "mean_absolute_difference_in_changes_between_members_as_percent_of_their_mean_size": 33.3}, "RPBE against rev-vdW-DF2": {"on_each_member's_sign": {"agree": 1, "disagree": 0, "too_close_to_tell": 2}, "on_each_pair's_order": {"agree": 1, "disagree": 0, "too_close_to_tell": 2}, "mean_difference": -50.0, "mean_absolute_difference_as_percent_of_the_mean_size": 75.0, "mean_absolute_difference_in_changes_between_members_as_percent_of_their_mean_size": 100.0}}}]}